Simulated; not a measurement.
{"formula": "La8Sn5S", "space_group": "I-4", "property": "magnetic ordering temperature, exchange couplings and magnons", "method": {"name": "r²SCAN linear response, with a classical Monte Carlo", "program": "The DFT code and UppASD 6.0.2"}, "notes": ["The spins are turned slightly, with all the electrons free to relax, and the energy is mapped on E = −Σ J e·e over pairs of unit vectors, so a positive J favours parallel spins.", "The Curie–Weiss temperature is much rougher than an ordering temperature, and can have the wrong sign where couplings compete.", "A coupling's neighbours are the number of such pairs that an atom of its first site has, on average.", "An element's sites are numbered as they come in the structure.", "The values leave out spin–orbit coupling."], "caution": "Some of these results are doubtful; see the notes after them.", "structure": {"cell": {"a": 9.649, "c": 9.823}, "sites": [["La", "8g", 0.073, 0.3191, 0.94], ["La", "8g", 0.0689, 0.1952, 0.3003], ["Sn", "2a", 0, 0, 0], ["Sn", "8g", 0.1226, 0.2475, 0.623], ["S", "2c", 0, 0.5, 0.25]], "relaxed_in": "r²SCAN", "starting_structure": "a guess, made by putting other elements into a known structure and scaling its cell"}, "values": {"curie_temperature_K": 47, "mean_field_temperature_K": 52, "curie_weiss_temperature_K": 52, "model_keeps_the_order": true, "magnon_bandwidth_meV": 187, "mean_spins_with_what_they_induce_μB": {"La1": 0.18, "La2": 0.19}, "chief_couplings": [{"pair": "La1–La2", "distance_Å": 3.73, "neighbours": 2, "J_meV": 1.29}, {"pair": "La1–La2", "distance_Å": 4.16, "neighbours": 1, "J_meV": 0.43}, {"pair": "La1–La2", "distance_Å": 4.25, "neighbours": 1, "J_meV": 0.52}, {"pair": "La1–La2", "distance_Å": 4.58, "neighbours": 2, "J_meV": 0.49}, {"pair": "La1–La1", "distance_Å": 3.76, "neighbours": 1, "J_meV": 0.97}, {"pair": "La2–La2", "distance_Å": 4.0, "neighbours": 1, "J_meV": 1.1}, {"pair": "La2–La2", "distance_Å": 4.38, "neighbours": 2, "J_meV": 0.99}]}, "ground_state": {"method": "r²SCAN", "program": "dft", "energy_above_hull_meV_per_atom": 81, "magnetic_order": "ferromagnetic", "kind_of_order_is_decided_in_this_method": false}, "notes_on_the_results": {"notes": ["No d or f shell in it has a moment of over 0.25 μB, so the model takes the atoms with the largest moments for its spins. Such moments needn't act as rigid spins, so its temperatures may be far off.", "In this calculation it is a metal.", "All of one atom's couplings add up to: La1 +12.9, La2 +14.1 meV. The model fades them out between 12 and 24 Å, and each sum is of the faded ones, though the chief couplings are given whole. Couplings that aren't listed change these sums markedly.", "In the model this order is stable against every small turn, so no spiral, canting or other order lies lower.", "Moments this small change their size as they turn, which the model leaves out, so the temperatures may be wrong by a factor of two or more.", "The magnons are from linear spin-wave theory without anisotropy, and the stiffness D of ħω = Dq² is 903 meV Å². That is an exchange stiffness A of 1.2 pJ/m. But the long waves depend too much on distant couplings for that to be given as a value. The higher magnons would be broadened by the electrons' spin flips. The model holds these small moments at a fixed size, so its magnons may be far off.", "The response is on a k-mesh of 192 points, with a smearing of 0.1 eV.", "A metal's distant couplings converge slowly. In our test on 142 metals of up to 16 atoms, by the force theorem, a k-mesh 1.5 times as fine, with the couplings faded out by 36 Å, changed the mean-field temperature by a median 1%. It changed those stiffnesses and magnon speeds that we would give as values by a median 3%, and one in ten by over 14%, and it reversed the order's stability against small turns in 9 of the metals.", "The remaining notes are on the crystal's structure and ground state.", "The magnetic order is undecided, since the lowest states are too close to rank with confidence. DFT often gives a metal weak moments that the real one lacks, so this one's may not be real."]}, "run_times": {"this_property": ["r²SCAN single point (14 atoms, 32 k-points, spin-polarised, light settings): 44 s on 4 vCPUs (Intel Xeon).", "r²SCAN single point with exchange couplings (14 atoms, 192 k-points, spin-polarised): 16 min on 60 vCPUs (Intel Xeon).", "UppASD, classical Heisenberg Monte Carlo temperature scan with the model's ground state and spin waves (8 spins and 4,000 couplings per cell, supercells of some thousands of spins): 6.6 min on 2 vCPUs (AMD EPYC).", "Together these used 16 vCPU-hours."]}}